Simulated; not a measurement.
{"property": "segregation of a dopant, solute or vacancy to a planar fault", "host": "Nb", "host_structure": "bcc", "fault": "coherent twin boundary on (1 1 2)", "guest": "Zn on a site of Nb", "series": ["Guests on sites of Nb at the coherent twin boundary on (1 1 2) in bcc Nb"], "definition": "A segregation energy is that of the cell with the guest at a site, less that with it at the reference, 8.8 Å from the fault's middle. A negative one means that the fault binds the guest. The crystal is mirrored across the boundary. As the clean fault relaxed, its two sides moved 0.5 Å sideways from the ideal structure's.", "method": "r²SCAN, with plane waves and PAW, in a fixed periodic cell of 156 sites, in which the faults lie 18 Å apart and the guest 9.3 Å from its images. The learned potential PET-MAD, which knows no charge, relaxed 15 starts, with the guest or its neighbours pushed off each site. r²SCAN relaxed every atom, from each ideal site, keeping each start's symmetry, with each grain's centre held sideways. The plane waves faded out smoothly about a cutoff of 360 eV, with Gaussian smearing of 0.2 eV, and energies are taken to zero width. It was relaxed on 4×4×1 k-points, and its energy is on 7×6×2 (generalised). The DFT code's search for lower electronic states ran on each final structure, on the coarser mesh, and included magnetic ones. PBEsol and RPBE repeated the main sites as single points on r²SCAN's structures, at 300 and 300 eV. The structures were scaled by 0.991 for PBEsol and 1.008 for RPBE, which brings the pure host to that functional's own volume. There is no spin–orbit coupling, and no vibration or temperature. Neighbours are listed out to 3.49 Å, or to 1.22 times the nearest one's distance if that is more.", "known_errors": "These segregation energies haven't been checked against measurements. Wider or longer cells, or denser k-meshes, moved the energies of ten substitutional solutes in nonmagnetic elemental metals by 0.005 eV (5%) on average, and at most by 0.02. Larger cells weren't tried in compounds. A search with three times the starts and no symmetry changed one of 13 cases drawn at random, none of them an interstitial, by over 0.01 eV. That was Ni in TiN, by 0.06, which can leave its site in several directions. A metal's expansion is an estimate, corrected by the finer mesh's stress and a guessed stiffness, and can differ by 0.05 Å from its relaxed structure's.", "doubts": ["Some of these results are doubtful; see the notes after them."], "segregation_energy_on_the_site_nearest_the_fault's_middle_eV": {"r2SCAN": -0.106, "PBEsol": -0.104, "RPBE": -0.101}, "agreement": "The methods agree on the sign. They span 0.005, or 5% of their mean size.", "sites": [{"height_ang": -0.68, "segregation_energy_eV": {"r2SCAN": -0.106, "PBEsol": -0.104, "RPBE": -0.101}, "r2SCAN": {"without_the_guest": {"neighbours_ang": "1 Nb at 2.805, 2 Nb at 2.842, 2 Nb at 2.861, 1 Nb at 2.908, 4 Nb at 3.060, 1 Nb at 3.242, 2 Nb at 3.380", "bader_charge_e": 0.01}, "neighbours_ang": "1 Nb at 2.815, 2 Nb at 2.827, 2 Nb at 2.853, 1 Nb at 2.885, 2 Nb at 3.007, 2 Nb at 3.057, 1 Nb at 3.164, 2 Nb at 3.344", "move_off_the_site_ang": 0.07, "bader_charge_e": -0.7, "segregation_on_the_coarser_mesh_eV": -0.085}}, {"height_ang": -2.06, "segregation_energy_eV": {"r2SCAN": -0.009, "PBEsol": 0.004, "RPBE": -0.017}, "r2SCAN": {"without_the_guest": {"neighbours_ang": "1 Nb at 2.805, 1 Nb at 2.829, 4 Nb at 2.844, 2 Nb at 2.861, 1 Nb at 3.287, 2 Nb at 3.299, 2 Nb at 3.380", "bader_charge_e": -0.03}, "neighbours_ang": "1 Nb at 2.797, 2 Nb at 2.813, 1 Nb at 2.826, 1 Nb at 2.843, 1 Nb at 2.848, 2 Nb at 2.883, 1 Nb at 3.121, 2 Nb at 3.255, 2 Nb at 3.384", "move_off_the_site_ang": 0.14, "bader_charge_e": -0.73, "segregation_on_the_coarser_mesh_eV": -0.009}}, {"height_ang": -3.38, "segregation_energy_eV": {"r2SCAN": 0.088}, "r2SCAN": {"without_the_guest": {"neighbours_ang": "2 Nb at 2.846, 1 Nb at 2.851, 2 Nb at 2.861, 2 Nb at 2.866, 1 Nb at 2.908, 1 Nb at 3.242, 2 Nb at 3.289, 2 Nb at 3.299, 1 Nb at 3.320", "bader_charge_e": 0.02}, "neighbours_ang": "3 Nb at 2.851, 4 Nb at 2.877, 1 Nb at 2.894, 1 Nb at 3.194, 2 Nb at 3.228, 2 Nb at 3.289, 1 Nb at 3.308", "move_off_the_site_ang": 0.04, "bader_charge_e": -0.69, "segregation_on_the_coarser_mesh_eV": 0.098}}, {"height_ang": -7.44, "segregation_energy_eV": {"r2SCAN": -0.042}, "r2SCAN": {"without_the_guest": {"neighbours_ang": "5 Nb at 2.859, 3 Nb at 2.866, 1 Nb at 3.295, 4 Nb at 3.304, 1 Nb at 3.319", "bader_charge_e": 0.0}, "neighbours_ang": "1 Nb at 2.857, 1 Nb at 2.862, 5 Nb at 2.869, 1 Nb at 2.873, 1 Nb at 3.267, 2 Nb at 3.273, 3 Nb at 3.286", "move_off_the_site_ang": 0.01, "bader_charge_e": -0.71, "segregation_on_the_coarser_mesh_eV": -0.048}}, {"height_ang": -8.78, "role": "the reference", "stands_at_eV": 0.0, "r2SCAN": {"without_the_guest": {"neighbours_ang": "8 Nb at 2.861, 6 Nb at 3.305", "bader_charge_e": 0.0}, "neighbours_ang": "2 Nb at 2.857, 4 Nb at 2.866, 2 Nb at 2.873, 2 Nb at 3.271, 4 Nb at 3.281", "move_off_the_site_ang": 0.0, "bader_charge_e": -0.72}}], "relaxation_volume_at_the_reference_from_the_cell's_pressure_r2SCAN_ang3": -3.8, "clean_fault_r2SCAN": {"energy_mJ_per_m2": 239, "expansion_along_the_normal_ang": 0.03, "volume_for_each_site_ang3": 18.06}, "perfect_crystal_r2SCAN": {"space_group": "Im-3m (229)", "unstrained_cell_to_which_the_indices_refer": {"a_ang": 3.304, "b_ang": 3.304, "c_ang": 3.304, "alpha": 90.0, "beta": 90.0, "gamma": 90.0}, "bulk_modulus_at_fixed_shape_and_sites_GPa": 174}, "structures_r2SCAN": {"about": "The atoms are those nearest the guest, in Å from it, with z along the fault's normal.", "cell_ang": [[0.0, -9.344, 0.0], [8.583, 4.672, 0.0], [0.0, 0.0, 35.13]], "at_a_height_of_-0.68_ang": ["Zn 0.000 0.000 0.000", "Nb -0.517 0.000 2.767", "Nb 0.873 -2.338 -1.327", "Nb 0.873 2.338 -1.327", "Nb -2.852 0.000 0.048", "Nb -1.057 0.000 -2.650", "Nb 2.883 0.000 0.099", "Nb -1.381 2.277 1.396", "Nb -1.381 -2.277 1.396", "Nb 1.481 -2.283 1.393", "Nb 1.481 2.283 1.393", "Nb 1.812 0.000 -2.594", "Nb -1.985 2.346 -1.319", "Nb -1.985 -2.346 -1.319", "Nb 2.377 0.000 2.852", "Nb -3.410 0.000 2.788", "Nb 3.734 -2.331 -1.297", "Nb 3.734 2.331 -1.297", "Nb -0.067 -2.337 -3.979", "Nb -0.067 2.337 -3.979", "Nb 0.039 4.672 0.057", "Nb -3.894 0.000 -2.647", "Nb 0.395 -2.310 4.100", "Nb 0.395 2.310 4.100", "Nb -4.243 2.331 1.420", "Nb -4.243 -2.331 1.420"], "at_the_reference": ["Zn 0.000 0.000 0.000", "Nb 0.946 0.000 2.696", "Nb -0.946 0.000 -2.696", "Nb 0.954 -2.343 -1.346", "Nb -0.954 2.343 1.346", "Nb 0.954 2.343 -1.346", "Nb -0.954 -2.343 1.346", "Nb 2.873 0.000 0.000", "Nb -2.873 0.000 0.000", "Nb 1.894 0.000 -2.667", "Nb -1.894 0.000 2.667", "Nb 1.898 -2.321 1.331", "Nb -1.898 2.321 -1.331", "Nb 1.898 2.321 1.331", "Nb -1.898 -2.321 -1.331", "Nb 3.810 0.000 2.689", "Nb -3.810 0.000 -2.689", "Nb 0.002 -2.336 4.039", "Nb -0.002 -2.336 -4.039", "Nb 0.002 2.336 4.039", "Nb -0.002 2.336 -4.039", "Nb 0.000 4.672 0.000", "Nb -3.822 2.345 1.333", "Nb 3.822 -2.345 -1.333", "Nb -3.822 -2.345 1.333", "Nb 3.822 2.345 -1.333"]}, "notes_on_the_results": {"doubts": ["The two farthest sites differ by 0.042 eV, or 40% of the largest energy near the fault, so the reference is that uncertain."]}, "run_times": ["r²SCAN relaxation of the perfect crystal, in the DFT code (1 atoms): 10 s on 8 vCPUs (AMD EPYC).", "a search of a boundary's structures on the learned potential PET-MAD (26 atoms): 52 s on 16 vCPUs (AMD EPYC).", "r²SCAN relaxation of a fault, with single points of it and of the perfect crystal, in the DFT code (26 atoms): 2,596 s on 16 vCPUs (Intel Xeon).", "a search of a guest's sites and forms on the learned potential PET-MAD (156 atoms): 39 s on 16 vCPUs (Intel Xeon).", "r²SCAN runs of the wide cell without a guest, in the DFT code, 2 runs (156 atoms): 186 to 1,792 s each on 16 vCPUs (AMD EPYC, AMD EPYC 9755).", "r²SCAN relaxation and single point of a guest at one site, in the DFT code, 5 runs (156 atoms): 1,456 to 4,017 s each on 32 vCPUs (AMD EPYC 9755, Intel Xeon).", "PBEsol search for the perfect crystal's volume, in the DFT code (1 atoms): 4 s on 8 vCPUs (AMD EPYC).", "PBEsol single points on r²SCAN's structures, in the DFT code, 3 runs (156 atoms): 1,061 to 1,754 s each on 16 vCPUs (AMD EPYC 9755, Intel Xeon, Intel Xeon 6975P-C).", "RPBE search for the perfect crystal's volume, in the DFT code (1 atoms): 4 s on 8 vCPUs (AMD EPYC).", "RPBE single points on r²SCAN's structures, in the DFT code, 3 runs (156 atoms): 1,232 to 1,855 s each on 16 vCPUs (Intel Xeon)."]}